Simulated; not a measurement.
{"formula": "La9Al3O2", "space_group": "P-3m1", "property": "orbital make-up of the electronic states", "method": {"name": "r²SCAN, with Löwdin's projections of the states", "program": "our DFT code", "known_error": "In our tests on 61 crystals, our DFT code and VASP agreed within 0.05 eV on a centre and 1 point on a share nine times in ten, but another choice of orbitals often changes a share by 10 to 60% of itself, and typically moves a centre by 0.1 eV, or by 0.3 for an early metal's d and 0.7 for a metal's p."}, "notes": ["Our DFT code projects the states on free atoms' orbitals, made orthogonal by Löwdin's method, and our own script averages over energy, so counts and shares are approximate.", "A shell's centre is the mean energy of the middle 80% of its filled states, over all its element's atoms, and its marks are the means around their 10% and 90% points. Its count includes its share of the bonds, so a formally empty shell has one too.", "What a shell has below the lowest energy that is counted, as in the 2s bands of N, O and F, is left out, so its count can be short.", "Energies are from the Fermi level, and states are counted down to −12 eV. A shell may have gaps between its marks, so its centre is a mean and needn't be a level. Weight in a distant band can pull a mark far out, and the centre too.", "Densities of states are of both spins, and are converged to about 5%, except beside narrow peaks and in dips. Those at the Fermi level are averaged over about 0.1 eV, so beside a steep edge they take in its tail.", "The rest of the states lies in shells that aren't named, such as most elements' outer s, or in no orbital, as between the atoms. Most metals' empty p shells aren't projected on, so their neighbours' counts and shares take in part of that weight.", "The d shell of La is wide enough to take in part of the neighbours' states, so its weight in the filled states and at the Fermi level can be too high.", "The f shell of La is empty in the free atom, so its count is mixed in from other states, and its weight in the filled states and at the Fermi level depends much on the projection."], "structure": {"cell": {"a": 7.141, "c": 8.758}, "sites": [["La", "3e", 0.5, 0, 0], ["La", "6i", 0.1682, 0.8318, 0.3327], ["Al", "1a", 0, 0, 0], ["Al", "2d", "1/3", "2/3", 0.6661], ["O", "2d", "1/3", "2/3", 0.1607]], "relaxed_in": "r²SCAN", "starting_structure": "a guess, made by putting other elements into a known structure and scaling its cell"}, "values": {"filled_shells": {"La 5d": {"electrons_per_atom": 2.1, "centre_eV": -1.46, "lower_mark_eV": -5.2, "upper_mark_eV": -0.3}, "La 4f": {"electrons_per_atom": 0.1, "centre_eV": -1.55, "lower_mark_eV": -5.3, "upper_mark_eV": -0.2}, "Al 3p": {"electrons_per_atom": 2.1, "centre_eV": -1.32, "lower_mark_eV": -2.1, "upper_mark_eV": -0.6}, "O 2p": {"electrons_per_atom": 4.6, "centre_eV": -5.51, "lower_mark_eV": -6.1, "upper_mark_eV": -5.0}}, "states_at_the_fermi_level_per_eV_per_atom": 0.66, "mean_states_per_eV_per_atom_in_ranges_from_the_fermi_level": {"−1.5 to 0 eV": 0.94, "−0.3 to 0 eV": 0.61, "0 to 0.3 eV": 0.98, "0 to 1.5 eV": 1.19}, "shares_at_the_fermi_level_percent": {"La 5d": 77, "La 4f": 9, "Al 3p": 7, "O 2p": 1, "the rest": 6}, "states_at_the_fermi_level_per_eV_per_atom_of_its_element": {"La 5d": 0.79, "La 4f": 0.093, "Al 3p": 0.22, "O 2p": 0.047}}, "ground_state": {"method": "r²SCAN", "program": "our DFT code", "energy_above_hull_meV_per_atom": 78, "magnetic_order": "none"}, "notes_on_the_results": {"notes": ["Within 1.5 eV of the Fermi level the density of states, per eV and atom and averaged over about 0.1 eV, is highest (1.64) at +1.05 eV. Within 1.5 eV of the Fermi level it is lowest (0.61) at −0.20 eV."]}, "run_times": {"this_property": ["Our DFT code, r²SCAN single point with density of states (14 atoms, 144 k-points, 968-point k-mesh for the density of states): 30 s on 16 vCPUs (AMD EPYC)."]}}